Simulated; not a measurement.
{"title": "Ordered monolayers of R–COOH (R = phenyl) on bare Ru(0001)", "method": "Plane-wave PAW DFT in VASP 6.6.1, at 0 K with no vibrations. rev-vdW-DF2 relaxed the structures, and r²SCAN+rVV10, optB88-vdW and BEEF-vdW are single points on those. The three vdW-DFs use VASP's recommended PAW datasets at 500 eV, and r²SCAN+rVV10 harder ones at 600 eV. The single points have real-space projectors, a dipole correction and on a metal a finer mesh of k-points than the relaxations. Smearing is Gaussian, of 0.15 eV on a metal and otherwise 0.03, and energies are extrapolated to none. At each density, rigid molecules with extended chains were packed from random starts, the learned potential PET-MAD-S with D3 relaxed and varied the best of those, and DFT relaxed the lowest few. The free molecule is the lowest of up to four conformers, with its chain extended. Further searches started with a ring lying flat on the face, and at each density also with an upright molecule beside it. That one had to stay bound to the face.", "known_errors": "This kind of calculation missed our marks against measured monolayers, each of which was compared at its measured density, or else at the one with the lowest energy per molecule. For 33 layers the change of work function was off by 0.5 to 0.6 eV (69 to 87%, by the functional), mostly too negative, which is about as poor as guessing one value. Only 8 of those were measured from a clean face, and there rev-vdW-DF2 was off by 0.4 eV (56%). The tilts of 22 were off by 23° (109%), mostly too large. The thicknesses of 13 were off by 18%, and the densities of 18 by 19%, both mostly too small. The energies are unchecked. A second, harder search of 55 random layers found a packing over 0.1 eV lower for 3 of them, by up to 0.3 eV (16%). It moved their changes of work function, which depend strongly on the packing, by about 0.14 eV (12%) on average, and by up to 1.6 eV. Finer k-points moved 16 layers' energies by at most 0.02 eV (0.3% on average). The layer is a perfect crystal with at most three molecules in its cell, on a flat face. So small a cell can space the heads unevenly, which overstates a layer's crowding. A real layer has disordered chains, domains and pinholes, and may rebuild the face, as thiolates do on Cu, Ag and Au by binding adatoms. The search started from the stated form of the head, with acidic protons free to move, so another form may be lower. No barrier to forming the layer, or to its falling apart, was calculated. The energies leave out the entropy that a gas loses on binding, and any solvent, so they don't by themselves say which density forms. ", "face": {"name": "bare Ru(0001)", "made": "The slab was cut from the bulk crystal, with 4 atomic layers. The lowest 2 are held at the bulk's places. It keeps the lattice constants of r²SCAN+rVV10, and was relaxed again in each layer's own cell."}, "molecule": {"formula": "C₇H₆O₂", "smiles": "OC(=O)c1ccccc1", "R": "phenyl"}, "equation": "R–COOH → RCOO* + ½ H₂", "notation": "* marks what is on the face, and a negative energy is downhill from the clean face and the gas. A tilt is from the face's normal, and the thickness runs from the clean face's highest atom to each molecule's highest, both other than H, and is averaged over the cell's molecules. The change of work function is that of the vacuum level over the face, against that under the slab.", "layers": [{"molecules_per_nm²": 4.54, "area_per_molecule_Å²": 22.0, "molecules_in_the_cell": 2, "k_points": "5×9", "energy_of_the_equation_per_molecule_eV": {"rev-vdW-DF2": -1.69, "r²SCAN+rVV10": -1.91, "optB88-vdW": -1.89, "BEEF-vdW": -1.21}, "energy_per_area_in_rev-vdW-DF2_eV_per_nm²": -7.7, "change_of_work_function_eV": {"rev-vdW-DF2": -1.83, "r²SCAN+rVV10": -1.84, "optB88-vdW": -1.78, "BEEF-vdW": -1.66}, "work_function_of_the_clean_slab_eV": {"rev-vdW-DF2": 5.33, "r²SCAN+rVV10": 5.16, "optB88-vdW": 5.32, "BEEF-vdW": 5.23}, "tilt_of_each_tail_degrees": [8, 9], "thickness_Å": 6.9, "each_molecule's_bonds_to_the_face_Å": ["O–Ru 2.08, O–Ru 2.09", "O–Ru 2.08, O–Ru 2.09"], "packings_relaxed_with_the_potential": 80, "DFT's_other_packings_above_it_eV_per_molecule": [0.04, 0.07]}, {"molecules_per_nm²": 3.97, "area_per_molecule_Å²": 25.2, "molecules_in_the_cell": 2, "k_points": "4×9", "energy_of_the_equation_per_molecule_eV": {"rev-vdW-DF2": -1.73, "r²SCAN+rVV10": -1.94, "optB88-vdW": -1.92, "BEEF-vdW": -1.32}, "energy_per_area_in_rev-vdW-DF2_eV_per_nm²": -6.9, "change_of_work_function_eV": {"rev-vdW-DF2": -1.66, "r²SCAN+rVV10": -1.66, "optB88-vdW": -1.62, "BEEF-vdW": -1.49}, "work_function_of_the_clean_slab_eV": {"rev-vdW-DF2": 5.34, "r²SCAN+rVV10": 5.17, "optB88-vdW": 5.32, "BEEF-vdW": 5.23}, "tilt_of_each_tail_degrees": [18, 19], "thickness_Å": 6.7, "each_molecule's_bonds_to_the_face_Å": ["O–Ru 2.08, O–Ru 2.09", "O–Ru 2.08, O–Ru 2.09"], "packings_relaxed_with_the_potential": 80, "DFT's_other_packings_above_it_eV_per_molecule": [0.05, 0.08]}, {"molecules_per_nm²": 3.17, "area_per_molecule_Å²": 31.5, "molecules_in_the_cell": 2, "k_points": "5×6", "energy_of_the_equation_per_molecule_eV": {"rev-vdW-DF2": -2.39, "r²SCAN+rVV10": -2.68, "optB88-vdW": -2.33, "BEEF-vdW": -1.44}, "energy_per_area_in_rev-vdW-DF2_eV_per_nm²": -7.6, "change_of_work_function_eV": {"rev-vdW-DF2": -1.36, "r²SCAN+rVV10": -1.34, "optB88-vdW": -1.3, "BEEF-vdW": -1.17}, "work_function_of_the_clean_slab_eV": {"rev-vdW-DF2": 5.35, "r²SCAN+rVV10": 5.17, "optB88-vdW": 5.32, "BEEF-vdW": 5.23}, "tilt_of_each_tail_degrees": [89, 5], "thickness_Å": 4.6, "each_molecule's_bonds_to_the_face_Å": ["O–Ru 2.10, O–Ru 2.12, C–Ru 2.15, C–Ru 2.21, C–Ru 2.26, C–Ru 2.27, C–Ru 2.34, C–Ru 2.43, C–Ru 2.63, C–Ru 2.70", "O–Ru 2.07, O–Ru 2.11"], "packings_relaxed_with_the_potential": 55, "doubts": ["Some of these results are doubtful; see the notes after them."], "notes_on_the_results": {"doubts": ["A ring has leant over, and binds the metal through its own carbons, so its values are unlike an upright layer's, which in BEEF-vdW is often the lower."]}}], "between_the_densities": {"molecules_per_nm²_with_the_lowest_energy_per_molecule": {"rev-vdW-DF2": 3.17, "r²SCAN+rVV10": 3.17, "optB88-vdW": 3.17, "BEEF-vdW": 3.17}, "one_density_is_within_0.05_eV_of_the_lowest_in_every_method": true, "energy_of_each_added_molecule_eV": {"from 3.17 to 3.97 per nm²": {"rev-vdW-DF2": 0.9, "r²SCAN+rVV10": 1.0, "optB88-vdW": -0.3, "BEEF-vdW": -0.9}, "from 3.97 to 4.54 per nm²": {"rev-vdW-DF2": -1.4, "r²SCAN+rVV10": -1.7, "optB88-vdW": -1.7, "BEEF-vdW": -0.5}}, "note": "An added molecule's energy is a small difference between two layers, which magnifies their errors several times."}, "structure_of_one_layer": {"molecules_per_nm²": 4.54, "cell_Å": [[-9.44, 2.336, 0.0], [0.0, -4.671, 0.0], [0.0, 0.0, 30.0]], "atoms_Å": ["Ru -6.74 -0.78 1.00 held", "Ru -5.39 -1.56 3.13 held", "Ru -6.74 -0.78 5.27", "Ru -5.34 -1.57 7.30", "Ru -8.09 1.56 1.00 held", "Ru -6.74 0.78 3.13 held", "Ru -8.09 1.55 5.29", "Ru -6.71 0.76 7.35", "Ru -4.05 -0.78 1.00 held", "Ru -2.70 -1.56 3.13 held", "Ru -4.04 -0.79 5.26", "Ru -2.75 -1.57 7.30", "Ru -5.39 -3.11 1.00 held", "Ru -4.05 0.78 3.13 held", "Ru -5.39 -3.12 5.27", "Ru -4.04 0.77 7.31", "Ru -1.35 -0.78 1.00 held", "Ru 0.00 -1.56 3.13 held", "Ru -1.34 -0.78 5.27", "Ru -0.04 -1.55 7.36", "Ru -2.70 -3.11 1.00 held", "Ru -1.35 -3.89 3.13 held", "Ru -2.69 -3.12 5.27", "Ru -1.38 -3.91 7.35", "Ru 0.00 -3.11 1.00 held", "Ru -8.09 -1.56 3.13 held", "Ru 0.00 -3.12 5.29", "Ru -8.05 -1.55 7.36", "O -1.48 0.51 9.41", "C -0.98 -0.50 10.01", "O -0.29 -1.42 9.43", "C -1.23 -0.63 11.47", "C -0.55 -1.61 12.21", "C -0.70 -1.68 13.59", "C -1.56 -0.79 14.24", "C -2.27 0.17 13.50", "C -2.10 0.25 12.12", "H 0.10 -2.31 11.68", "H -0.16 -2.43 14.15", "H -1.68 -0.83 15.32", "H -2.93 0.87 14.01", "H -2.63 1.01 11.53", "O -6.61 0.51 9.41", "C -7.11 -0.50 10.01", "O -7.80 -1.42 9.44", "C -6.83 -0.63 11.46", "C -5.95 0.26 12.09", "C -5.75 0.17 13.47", "C -6.44 -0.78 14.23", "C -7.31 -1.67 13.60", "C -7.49 -1.61 12.22", "H -5.44 1.02 11.50", "H -5.09 0.88 13.96", "H -6.30 -0.82 15.31", "H -7.84 -2.43 14.17", "H -8.15 -2.31 11.71"]}, "run_times": ["rev-vdW-DF2 relaxation of a molecule in VASP, with the learned potential PET-MAD-S choosing the steps (15 atoms): 346 s on 32 vCPUs (AMD EPYC).", "single points of a molecule in VASP, in rev-vdW-DF2, optB88-vdW, BEEF-vdW (15 atoms): 244 s on 32 vCPUs (AMD EPYC).", "single points of a molecule in VASP, in r²SCAN+rVV10 (15 atoms): 182 s on 32 vCPUs (AMD EPYC).", "rev-vdW-DF2 relaxation of a molecule in VASP, with the learned potential PET-MAD-S choosing the steps (2 atoms): 160 s on 8 vCPUs (AMD EPYC).", "single points of a molecule in VASP, in rev-vdW-DF2, optB88-vdW, BEEF-vdW (2 atoms): 206 s on 8 vCPUs (AMD EPYC).", "single points of a molecule in VASP, in r²SCAN+rVV10 (2 atoms): 183 s on 8 vCPUs (AMD EPYC).", "search over packings with the learned potential PET-MAD-S and D3, 5 runs (56 to 68 atoms): 196 to 541 s each on 32 vCPUs (AMD EPYC, Intel Xeon).", "rev-vdW-DF2 relaxation in VASP, with the learned potential PET-MAD-S choosing the steps, 7 runs (56 to 68 atoms): 977 to 1,903 s each on 32 vCPUs (AMD EPYC, Intel Xeon).", "rev-vdW-DF2 relaxation in VASP, with the learned potential PET-MAD-S choosing the steps, 13 runs (20 to 40 atoms): 1,024 to 5,004 s each on 16 vCPUs (AMD EPYC, Intel Xeon).", "single points in VASP, in rev-vdW-DF2, optB88-vdW, BEEF-vdW, 6 runs (56 to 68 atoms): 2,863 to 4,176 s each on 32 vCPUs (AMD EPYC, Intel Xeon).", "single points in VASP, in rev-vdW-DF2, optB88-vdW, BEEF-vdW, 6 runs (28 to 40 atoms): 2,491 to 7,009 s each on 16 vCPUs (AMD EPYC, Intel Xeon).", "single points in VASP, in r²SCAN+rVV10, 6 runs (28 to 68 atoms): 3,014 to 8,623 s each on 32 vCPUs (AMD EPYC, Intel Xeon).", "single points in VASP, in rev-vdW-DF2, with spin, 3 runs (56 to 68 atoms): 980 to 1,685 s each on 32 vCPUs (AMD EPYC).", "search over packings with the learned potential PET-MAD-S and D3, 2 runs (34 atoms): 171 to 271 s each on 16 vCPUs (AMD EPYC)."]}